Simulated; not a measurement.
{"material": "Pnma MgB₄(101) on R-3m RbTbSe₂(10-14)", "family": "junctions of semiconductors and insulators", "design": {"substrate": "RbTbSe2", "film": "MgB4", "fit": 1}, "method": "One abrupt interface between two stoichiometric slabs in vacuum, at 0 K, with the film strained to the substrate. Indices are on the axes of each space group's standard setting. Each crystal was relaxed beforehand in r²SCAN+rVV10 in VASP. The learned potential PET-MAD ranked its faces and endings, and with D3 chose the arrangement, and but for magnetic metals and some other magnets set the film's thinning and inner displacements and each slab's far face, which DFT holds as they are. r²SCAN+rVV10 in our DFT code (PAW, 480 eV, dipole correction) relaxed up to 6 Å on each side of the interface, and the same atoms of each slab alone, for up to three pairs of endings. The values are those of the pair with the highest work of separation less the cost of its two cuts, which is the potential's less what the bare slabs gain in DFT. Band edges are those of the unstrained bulk crystals in HSE06, plus any spin–orbit shift from r²SCAN in VASP, lined up by the atoms' potentials in each slab's middle, and followed to the interface along any field there.", "check_against_measurements": {"summary": "The valence offsets were compared with published measurements on 103 pairs, whatever face was measured, and the conduction offsets on 40, many of them derived from measured gaps. They were 0.91 and 0.93 eV off (root mean square). Half of the valence offsets were within 0.38 eV, but 19 missed by over 1 eV, and the worst by 3.9 eV. Sorted afterwards, those with a face that is said to be made neutral by a partly filled plane, or with a warning of a field, did no better than predicting no change, and those with a gap of over 6 eV were about 1.2 eV off. The work and the dipole are unchecked. About a fifth of the library was added after this comparison: most of its magnets, ordered alloys and semimetals, every crystal of over 24 atoms, and those with Pr, Nd or a noble gas.", "properties": {"valence offset": {"bar": "missed, with a mean error in a change of 0.92 eV, against a bar of 0.35 and 1.76 for predicting no change", "least_change_taken_as_resolved": "0.95 eV"}, "conduction offset": {"bar": "missed, with a mean error in a change of 0.70 eV, against a bar of 0.35 and 1.42 for predicting no change", "least_change_taken_as_resolved": "0.95 eV"}}}, "known_limit": "Where our DFT code holds a lanthanide's 4f shell in the core, it uses pslibrary's PAW files with an added f projector. That projector was set by agreement with VASP, so a repeat in VASP isn't wholly independent.", "warnings": ["The 4f electrons of Tb are held in the core, as for a trivalent atom, by pslibrary's PAW files with an added f projector that was set by agreement with VASP.", "Nothing tests how far the two crystals would react in time, or whether this interface could be grown. Other faces, endings or oxygen contents can give very different values."], "caution": "Some of these results are doubtful; see the notes after them.", "substrate": {"formula": "RbTbSe2", "space_group": "R-3m", "lattice_lengths_A": [4.215, 4.215, 23.7], "face": "(10-14)", "cells_in_the_ending": 1, "outer_planes_before_relaxing": "RbTbSe, Se at 0.4 Å", "on_the_relaxed_bare_face": "each element's outermost atom lies at a depth of 0.0 Å for Rb, 0.0 Å for Se and 0.5 Å for Tb", "hse06_gap_eV": 2.54, "r2scan_rvv10_gap_without_spin_orbit_coupling_eV": 2.22, "spin_orbit_coupling_included": true, "bare_ionisation_energy_eV": 4.81, "bare_electron_affinity_eV": 2.27}, "film": {"formula": "MgB4", "space_group": "Pnma", "lattice_lengths_A": [5.467, 4.377, 7.393], "face": "(101)", "cells_in_the_ending": 1, "outer_planes_before_relaxing": "MgB, Mg at 0.5 Å, B₃ at 1.0 Å, B₄ at 1.5 Å", "on_the_relaxed_bare_face": "each element's outermost atom lies at a depth of 0.0 Å for Mg and 0.3 Å for B", "note": "The lattice lengths are the unstrained crystal's, and the bare levels the strained film's.", "hse06_gap_eV": 0.67, "r2scan_rvv10_gap_without_spin_orbit_coupling_eV": 0.44, "spin_orbit_coupling_included": false, "bare_ionisation_energy_eV": 3.05, "bare_electron_affinity_eV": 2.37}, "fit": "1 cell of MgB₄(101) on 1 of RbTbSe₂(10-14), with [010] along [1-210], in 39.1 Å² and 124 atoms; the film is strained by +0.9% and −3.7% in the plane and +0.2% along its normal", "values": {"valence_offset_eV": 1.71, "conduction_offset_eV": -0.15, "work_of_separation_J_per_m2": 1.39, "shortest_distance_across_A": 2.52, "interface_dipole_eV": -0.05, "alignment": "straddling (type I), with the lower conduction edge in MgB₄ and the higher valence edge in MgB₄"}, "standard_errors": {}, "definitions": {"valence_offset_eV": "The film's valence edge less the substrate's.", "conduction_offset_eV": "The film's conduction edge less the substrate's.", "work_of_separation_J_per_m2": "The energy to part the interface into two relaxed slabs, with the film still strained.", "shortest_distance_across_A": "The shortest distance between an atom of the substrate and one of the film.", "interface_dipole_eV": "How far joining raises the film's levels against the substrate's, from where a common vacuum level puts them."}, "search": ["the learned potential PET-MAD, with D3's dispersion, relaxed 32 placings, and has a work of separation of 1.60 J/m² for this one", "RbTbSe₂ ends, before relaxing and in one cell of its face, in RbTbSe, Se at 0.4 Å", "MgB₄ ends, before relaxing and in one cell of its face, in MgB, Mg at 0.5 Å, B₃ at 1.0 Å, B₄ at 1.5 Å", "the potential has no spin, and was given Y in place of Tb"], "other_endings": [], "bonding": "shortest distance across 2.52 Å (Mg–Se, the film's atom first); contacts within 1.17 times their covalent radii and 0.7 Å of both atoms' shortest: Mg–Se 5.1 per nm² at 2.52–2.61 Å, B–Tb 2.6 per nm² at 2.74 Å, B–Rb 5.1 per nm² at 3.50 Å", "structure": {"cell_A": [[4.215, 0.0, 0.0], [0.0, 9.279, 0.0], [0.0, 0.0, 53.76]], "symbols": "Se Rb Tb Se Se Rb Tb Se Se Rb Tb Se Se Rb Tb Se Se Rb Tb Se Se Rb Tb Se B Mg Mg B B B B B B B B B B B B B B Mg Mg B B Mg Mg B B B B B B B B B B B B B B Mg Mg B B Mg Mg B B B B B B B B B B B B B B Mg Mg B B Mg Mg B B B B B B B B B B B B B B Mg Mg B B Mg Mg B B B B B B B B B B B B B B Mg Mg B", "substrate_atoms": 24, "positions_from_the_learned_potential_A": [[0.0, 2.42, 7.13], [2.11, 8.93, 7.12], [2.11, 4.23, 7.61], [4.21, 6.23, 7.57], [2.11, 4.3, 10.36], [0.0, 1.59, 10.44], [4.21, 6.3, 10.45], [2.11, 8.23, 10.67], [0.0, 6.2, 13.36], [2.11, 3.53, 13.58], [2.11, 8.17, 13.58], [4.22, 0.87, 13.79], [2.11, 8.12, 16.47], [4.22, 5.45, 16.68], [4.22, 0.81, 16.68], [2.11, 2.78, 16.9], [4.22, 0.76, 19.58], [2.11, 7.41, 19.84], [2.11, 2.7, 19.75], [4.21, 4.67, 19.96], [2.11, 2.64, 22.64], [4.21, 0.02, 23.74], [4.21, 4.63, 22.87], [2.1, 6.61, 23.04], [2.11, 8.73, 46.64], [0.0, 6.41, 46.53], [2.14, 1.77, 46.53], [0.0, 3.07, 45.86], [0.8, 8.51, 45.8], [3.42, 8.51, 45.79], [2.11, 5.64, 45.57], [2.11, 7.38, 45.34], [0.82, 4.59, 45.32], [3.4, 4.59, 45.32], [1.3, 2.98, 44.64], [2.93, 2.98, 44.63], [0.0, 0.19, 44.48], [0.0, 1.93, 44.41], [1.3, 8.32, 44.03], [2.92, 8.32, 44.03], [2.11, 4.48, 44.07], [0.01, 6.06, 43.52], [2.12, 1.13, 43.18], [0.0, 8.39, 43.0], [2.11, 5.11, 42.44], [0.01, 3.12, 42.35], [2.11, 7.42, 41.88], [0.0, 9.07, 41.41], [0.82, 5.2, 41.38], [3.41, 5.2, 41.38], [2.11, 2.31, 41.07], [2.11, 4.05, 40.93], [0.81, 1.29, 40.83], [3.41, 1.29, 40.83], [1.3, 8.96, 40.2], [2.92, 8.96, 40.2], [0.0, 6.21, 40.11], [0.0, 7.94, 39.96], [1.3, 5.05, 39.66], [2.92, 5.06, 39.66], [2.11, 1.18, 39.63], [0.0, 2.83, 39.15], [2.11, 7.13, 38.72], [0.0, 5.15, 38.61], [2.11, 1.82, 38.02], [0.01, 9.12, 37.91], [2.11, 4.14, 37.48], [0.0, 5.79, 37.0], [0.82, 1.92, 36.98], [3.41, 1.92, 36.98], [2.11, 8.31, 36.67], [2.11, 0.77, 36.53], [0.81, 7.29, 36.43], [3.41, 7.29, 36.43], [1.3, 5.68, 35.8], [2.92, 5.68, 35.79], [0.0, 2.92, 35.7], [0.0, 4.66, 35.55], [1.3, 1.77, 35.25], [2.92, 1.78, 35.25], [2.11, 7.18, 35.23], [0.0, 8.83, 34.74], [2.11, 3.84, 34.32], [0.0, 1.86, 34.21], [2.11, 7.82, 33.62], [0.01, 5.84, 33.5], [2.11, 0.86, 33.07], [0.0, 2.5, 32.6], [0.82, 7.92, 32.57], [3.41, 7.92, 32.58], [2.11, 5.03, 32.27], [2.11, 6.76, 32.12], [0.81, 4.01, 32.02], [3.41, 4.01, 32.02], [1.3, 2.4, 31.39], [2.92, 2.4, 31.39], [0.0, 8.92, 31.3], [0.0, 1.38, 31.15], [1.3, 7.77, 30.85], [2.92, 7.78, 30.85], [2.11, 3.9, 30.82], [0.01, 5.54, 30.34], [2.11, 0.56, 29.86], [0.0, 7.87, 29.8], [2.11, 4.58, 29.25], [0.0, 2.51, 28.95], [2.11, 6.9, 28.65], [0.0, 8.49, 28.17], [0.81, 4.66, 28.21], [3.41, 4.66, 28.21], [2.11, 1.75, 27.79], [2.11, 3.51, 27.76], [0.81, 0.72, 27.54], [3.41, 0.72, 27.54], [1.29, 8.39, 26.9], [2.93, 8.39, 26.91], [0.0, 5.6, 26.88], [0.0, 7.34, 26.69], [1.29, 4.49, 26.49], [2.93, 4.48, 26.48], [2.11, 0.59, 26.39], [2.1, 2.69, 25.28], [2.12, 6.53, 25.56], [0.0, 4.28, 25.48]], "relaxed_positions_A": [[0.0, 2.42, 7.13], [2.11, 8.93, 7.12], [2.11, 4.23, 7.61], [4.21, 6.23, 7.57], [2.11, 4.3, 10.36], [0.0, 1.59, 10.44], [4.21, 6.3, 10.45], [2.11, 8.23, 10.67], [0.0, 6.2, 13.36], [2.11, 3.53, 13.58], [2.11, 8.17, 13.58], [4.22, 0.87, 13.79], [2.11, 8.12, 16.47], [4.22, 5.45, 16.68], [4.22, 0.81, 16.68], [2.11, 2.78, 16.9], [4.22, 0.75, 19.58], [2.11, 7.41, 19.82], [2.11, 2.68, 19.76], [4.22, 4.66, 19.96], [2.11, 2.64, 22.65], [4.22, 0.02, 23.69], [4.22, 4.65, 22.81], [2.11, 6.6, 23.04], [2.11, 8.75, 46.65], [0.0, 6.43, 46.54], [2.14, 1.78, 46.54], [0.01, 3.09, 45.87], [0.8, 8.53, 45.81], [3.42, 8.52, 45.8], [2.11, 5.66, 45.58], [2.11, 7.4, 45.35], [0.82, 4.61, 45.33], [3.4, 4.61, 45.33], [1.3, 3.0, 44.64], [2.93, 3.0, 44.64], [0.0, 0.21, 44.49], [0.01, 1.95, 44.42], [1.3, 8.34, 44.04], [2.92, 8.34, 44.04], [2.11, 4.5, 44.08], [0.01, 6.08, 43.53], [2.12, 1.15, 43.19], [0.0, 8.41, 43.01], [2.11, 5.13, 42.45], [0.01, 3.14, 42.36], [2.11, 7.44, 41.89], [0.0, 9.09, 41.42], [0.82, 5.22, 41.39], [3.41, 5.22, 41.39], [2.11, 2.33, 41.08], [2.11, 4.07, 40.94], [0.81, 1.31, 40.84], [3.41, 1.31, 40.84], [1.3, 8.98, 40.21], [2.92, 8.98, 40.21], [0.0, 6.22, 40.12], [0.0, 7.96, 39.97], [1.3, 5.07, 39.67], [2.92, 5.08, 39.67], [2.11, 1.2, 39.64], [0.0, 2.85, 39.16], [2.11, 7.14, 38.73], [0.0, 5.16, 38.62], [2.11, 1.84, 38.03], [0.01, 9.14, 37.92], [2.11, 4.16, 37.49], [0.0, 5.8, 37.01], [0.82, 1.94, 36.99], [3.41, 1.94, 36.99], [2.11, 8.33, 36.68], [2.11, 0.79, 36.54], [0.81, 7.31, 36.44], [3.41, 7.31, 36.44], [1.3, 5.7, 35.81], [2.92, 5.7, 35.8], [0.0, 2.94, 35.71], [0.0, 4.67, 35.56], [1.3, 1.79, 35.26], [2.92, 1.8, 35.26], [2.11, 7.2, 35.23], [0.0, 8.85, 34.75], [2.11, 3.86, 34.33], [0.0, 1.88, 34.22], [2.11, 7.84, 33.63], [0.01, 5.86, 33.51], [2.11, 0.88, 33.08], [0.0, 2.52, 32.61], [0.82, 7.94, 32.58], [3.41, 7.94, 32.58], [2.11, 5.05, 32.27], [2.11, 6.78, 32.13], [0.81, 4.03, 32.03], [3.41, 4.03, 32.03], [1.3, 2.41, 31.4], [2.92, 2.42, 31.4], [0.0, 8.94, 31.31], [0.0, 1.39, 31.16], [1.3, 7.79, 30.86], [2.92, 7.79, 30.86], [2.11, 3.92, 30.83], [0.0, 5.52, 30.34], [2.11, 0.57, 29.89], [0.0, 7.86, 29.8], [2.11, 4.61, 29.26], [0.0, 2.5, 28.92], [2.11, 6.95, 28.65], [0.0, 8.47, 28.17], [0.81, 4.65, 28.23], [3.41, 4.65, 28.23], [2.11, 1.75, 27.85], [2.11, 3.51, 27.78], [0.8, 0.73, 27.55], [3.42, 0.73, 27.55], [1.29, 8.41, 26.93], [2.93, 8.41, 26.94], [0.0, 5.61, 26.91], [0.0, 7.35, 26.69], [1.3, 4.52, 26.5], [2.92, 4.52, 26.5], [2.11, 0.63, 26.42], [2.11, 2.69, 25.26], [2.11, 6.61, 25.57], [0.0, 4.23, 25.52]], "largest_force_eV_per_A": 0.065}, "notes_on_the_results": {"warnings": ["The slab of MgB₄ carries a field, by which its levels are put 0.12 eV higher at the interface than in its middle. The values are less sure for that.", "Alone, the slab of MgB₄ has states deep in its gap, as a face that isn't fully reconstructed does. Its bare levels, the dipole and the work may therefore be far from a real surface's, and so may the line-up where the crystals hardly bond.", "The joined cell has next to no gap in r²SCAN, so the offsets depend on how the states there are filled.", "The joined cell has rearranged, moving an atom of Mg in MgB₄ by 2.3 Å, and another search could end elsewhere.", "Alone, the slab of MgB₄ has rearranged, moving an atom of Mg by 2.2 Å, much as in the joined cell. Its bare levels are that slab's, and the work is measured against it."]}, "run_times": ["structure search with the learned potential PET-MAD and D3 (124 atoms): 378 s on 16 vCPUs (Intel Xeon).", "r²SCAN+rVV10 potentials and edges of a bulk crystal in our DFT code, 2 runs (4 to 20 atoms): 4 to 6 s each on 16 vCPUs (AMD EPYC).", "HSE06 band edges of a bulk crystal in our DFT code (4 atoms): 34 s on 16 vCPUs (AMD EPYC).", "HSE06 band edges of a bulk crystal in our DFT code (20 atoms): 6 s on 16 vCPUs (AMD EPYC).", "r²SCAN+rVV10 relaxation of a slab in our DFT code, 3 runs (24 to 124 atoms): 29 to 272 s each on 16 vCPUs (Intel Xeon).", "r²SCAN+rVV10 single point of a slab in our DFT code, 3 runs (24 to 124 atoms): 23 to 162 s each on 16 vCPUs (Intel Xeon)."]}